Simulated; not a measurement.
{"formula": "Pd2Cm2O7", "space_group": "Fd-3m", "property": "effective masses", "method": {"name": "r²SCAN without spin–orbit coupling or phonons, as the bare bands' conductivity masses, averaged over each edge's carriers at 300 K", "program": "The DFT code and BoltzTraP2 26.3.1", "known_error": "We have no test on magnets or on f bands, whose masses depend strongly on the functional."}, "notes": ["The distance to the next band is the least at one k-point, among the states within 0.1 eV of the edge.", "The masses are averaged over magnetic domains.", "The moments are held in their order, which a real crystal may have lost at 300 K. Another order, even of nearly the same energy, can halve or double a heavy mass.", "In reality an actinide's 5f bands are much changed by spin–orbit coupling and by correlation, which are left out, so the figures for any edge that is made of them are only a rough guide.", "The remaining notes are on the crystal's structure and ground state.", "Nearly all the compounds of Cm from which the hull is built are copies of like elements' compounds, so a missing competing phase is likelier than usual.", "The ground state's two gaps alone don't show whether spin–orbit coupling has inverted the bands.", "With spin–orbit coupling a gap in r²SCAN is usually too narrow, unless the bands are inverted, so it needn't be nearer the real one than the gap without.", "r²SCAN can choose the wrong magnetic order, or give one to a crystal that really has none."], "caution": "Some of these results are doubtful; see the notes after them.", "structure": {"origin_choice": 2, "cell": {"a": 10.34}, "sites": [["Pd", "16c", 0, 0, 0], ["Cm", "16d", 0.5, 0.5, 0.5], ["O", "8b", 0.375, 0.375, 0.375], ["O", "48f", 0.3348, 0.125, 0.125]], "relaxed_in": "r²SCAN", "starting_structure": "a guess, made by putting other elements into another crystal's structure, with its cell estimated from like compounds, by learned potentials and a fit to DFT's volumes"}, "values": {"electron_mass_mₑ": 0.91, "electron_density_of_states_mass_mₑ": 1.4, "effective_density_of_conduction_states_at_300_K_per_cm3": 4.3e+19, "conduction_bottom_at": "Γ", "distance_to_the_next_conduction_band_of_its_spin_eV": 0.0, "hole_mass_mₑ": 1.9, "hole_density_of_states_mass_mₑ": 2.3, "effective_density_of_valence_states_at_300_K_per_cm3": 9e+19, "valence_top_at": "X", "distance_to_the_next_valence_band_of_its_spin_eV": 0.08}, "ground_state": {"method": "r²SCAN", "program": "dft", "energy_above_hull_meV_per_atom": 0, "magnetic_order": "antiferromagnetic"}, "notes_on_the_results": {"notes": ["Spin–orbit coupling, which is left out, takes much of r²SCAN's gap, so the real masses may be far from these, and even several times lighter.", "Two bands of one spin meet at the conduction bottom, to within 5 meV.", "The gap of these bands, 0.41 eV, is well under HSE06's, 1.52, so their edges may be other states than the real ones, or have other shapes.", "The remaining notes are on the crystal's structure and ground state.", "In r²SCAN, a gap as narrow as this crystal's is often half the real one, or less."]}, "run_times": {"this_property": ["r²SCAN single point with band energies, 6 runs (22 atoms, 5×5×5 k-mesh, spin-polarised): from 47 s (bands at 204 k-points) to 2.5 min (bands at 320 k-points) on 16 vCPUs, summing to 10 min.", "BoltzTraP2, band interpolation and Boltzmann transport (22 atoms, 14 bands, 531 irreducible k-points): 21 s on 4 vCPUs (AMD EPYC).", "Together these used 2.8 vCPU-hours."]}}